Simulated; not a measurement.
{"property": "local vibrational modes of a defect", "host": "silicon", "formula": "Si", "defect": "Sb on a site of Si paired with an interstitial Cl", "symbol": "Sb_Si–Cl_i", "charge": "0", "space_group_of_the_host": "Fd-3m", "series": ["Local modes of an interstitial Cl paired with another defect, in silicon", "Local modes of Sb_Si–Cl_i in silicon, by charge", "Local modes of Sb_Si–Cl_i(0) across hosts"], "method": "Every value is calculated by DFT, and not measured, in the plane-wave PAW program VASP 6.6.1, and is in the meta-GGA r²SCAN unless it's under another method's name. The cell has 216 sites, on the lattice of r²SCAN in our DFT code, with one mean-value k-point, a cutoff of 500 eV and the PAW files Cl_GW, Sb_GW and Si. Each run began with a rough one in PBEsol. The form and spin that it starts from were the lowest at this charge in HSE06, in a search of many sites, shapes and spins in our DFT code, on an earlier build, in which this charge is stable for some Fermi levels. That leaves out states whose carrier spreads into the host's bands. Such a search misses a lower form in about 4% of cases. r²SCAN relaxed that start, and moved the light atom (Cl#1) by ±0.02 Å along three axes. The other force constants began as the perfect supercell's in r²SCAN, with guessed springs for new bonds. Those that a local mode needs were then calculated, by further moves along it, until at least 95% of it lay along calculated moves. That analysis is by our own code. To compare methods, the GGAs PBEsol and RPBE were each set to relax the defect in that cell, and to move it there along the highest of those modes, up to three (only the highest of a degenerate set), allowing for a small change in their shape. All keep that one lattice. Each method's own would change its values. There is no dispersion term, spin–orbit coupling, temperature or zero-point expansion of the lattice.", "lab_check": "For modes of heavier atoms, r²SCAN passed a check against 45 measured lines in semiconductors, with none in an oxide. It found no mode for one. Its harmonic values of the rest were 2.0% off on average and 9% at worst, and its changes between defects in one host were 8% off, with the right sign in 269 of the 270 that were over 3%. HSE06 was about 2% off, and PBEsol and RPBE 3 to 4% too low. Over both H and heavier atoms, 45 isotope shifts were 4.6% off. Most of the measured lines were read in abstracts, reviews and tables, and no mode in a gap of the host's bands was among them.", "known_error": "In four defects in silicon, a 2×2×2 k-mesh changed the local modes in this cell by at most 1.3%. But it changed the two of H beside Pt by 6% and 25%, and H beside Ag didn't converge on it, so a defect with a deep level and a soft bond can be much further off. Harder PAW files at 950 eV changed 115 defects' modes by 0.5% on average and 7% at most. Moving every atom changed three defects' by at most 0.2%. A mode near a band's edge can count as local in one cell and not in another, and one can be missed if it's weakly localised, above all in a gap, or if it lies mostly on a displaced neighbour. Under 1,000 cm⁻¹ HSE06's values, which come from its forces, are now and then rough. ", "definitions": "A local mode here lies outside the perfect crystal's phonon bands (over 1% above their top, or in a gap and 2.5% clear of them), and has at least 30% of its kinetic energy on the light atoms and their neighbours. The defect's other atoms may have modes of their own, which are given apart, and only where they were calculated and lie over 2% above the bands. The point group is that of the atoms within about 3 Å of the defect, to 0.05 Å. Modes that it makes degenerate are given as one, at their mean, since the cell's shape and its k-points can split them, and can lower the point group too. Wavenumbers are harmonic unless they're called anharmonic, and are for each element's commonest isotope. Whether a mode shows in infrared absorption or Raman scattering isn't calculated. A light atom's force constants and own wavenumbers are with every other atom held, along its three principal axes, and aren't lines of a spectrum. Its quartiles are those of the wavenumbers among which its kinetic energy along that axis is shared once all atoms move. Inside the host's bands these are rough, since they rest mostly on the perfect crystal's force constants, and are no sharp lines. A small v is a vacancy.", "notes": ["In a cell of 64 sites with one k-point its structure, its electrons or its highest mode changed, so the methods aren't compared there, and HSE06 wasn't run.", "Its values may then still depend on the cell's size and the k-points."], "structure_in_r²SCAN": {"shape": "One Cl lies between the sites, with 1 Si at 2.08 Å and 1 Sb at 2.69 Å. One Sb lies between the sites, with 6 Si at 2.54 to 3.03 Å and 1 Cl at 2.69 Å. A 4-fold site of Si is empty, 1.32 Å from the Cl and 1.47 Å from the Sb. Those two atoms are 2.69 Å apart.", "point_group": "C1", "atoms_Å": {"Cl#1": "0.000 0.000 0.000", "Si#2": "-0.594 1.490 1.324", "Sb#3": "2.061 -1.120 -1.318", "Si#4": "1.220 2.516 2.333", "Si#5": "-1.709 -0.221 2.456"}, "largest_force_left_eV/Å": 0.003}, "electrons_in_r²SCAN": {"net_spin_μB": 0, "least_gap_within_one_spin_at_the_k_point_eV": 0.75, "energies_of_other_net_spins_above_it_unrelaxed_eV": {"2 μB": 0.74}}, "top_of_the_host's_phonon_bands_in_r²SCAN": "519 cm⁻¹, from the force constants of a perfect cell of 216 sites.", "local_modes": [{"r²SCAN_wavenumber_cm⁻¹": 534, "degeneracy": 1, "lies": "3% above the host's phonon bands", "shares_of_its_kinetic_energy": {"Si#2": 0.37, "Si#4": 0.21, "Cl#1": 0.14, "Si#5": 0.07}, "moves_for_a_longest_of_1": {"Cl#1": "0.19 -0.37 -0.35", "Si#2": "0.44 0.69 0.58", "Si#4": "-0.74 -0.11 -0.14", "Si#5": "-0.36 0.03 0.27"}, "changes_of_bonds_with_those_moves": {"Cl#1–Si#2": 1.28, "Cl#1–Sb#3": -0.48}, "isotopes_in_r²SCAN": [{"change": "³⁷Cl in place of ³⁵Cl at Cl#1", "wavenumber_cm⁻¹": 532, "shift_cm⁻¹": -1.8}], "by_method_cm⁻¹": {"r²SCAN": 534, "PBEsol": 519, "RPBE": 526}, "methods'_range_as_%_of_their_mean": 2.8}], "light_atoms_in_r²SCAN": [{"atom": "Cl#1", "neighbours_Å": {"Si#2": 2.08, "Sb#3": 2.691}, "angle_between_them_°": 146, "principal_axes": [{"axis": "-0.43 0.66 0.62", "force_constant_eV/Å²": 19.7, "own_wavenumber_cm⁻¹": 391, "quartiles_cm⁻¹": [220, 460, 490]}, {"axis": "0.89 0.42 0.17", "force_constant_eV/Å²": 2.98, "own_wavenumber_cm⁻¹": 152, "quartiles_cm⁻¹": [90, 120, 180]}, {"axis": "0.15 -0.63 0.76", "force_constant_eV/Å²": 0.51, "own_wavenumber_cm⁻¹": 63, "quartiles_cm⁻¹": [20, 20, 20]}]}], "bonds_by_method_Å": {"Cl#1–Si#2": {"r²SCAN": 2.08, "PBEsol": 2.115, "RPBE": 2.11}}, "host_crystal": {"primitive_cell_Å": ["0.0000 2.7221 -2.7221", "-2.7221 -2.7221 0.0000", "0.0000 2.7221 2.7221"], "supercell_matrices": {"216 sites": [[-3, -6, -3], [-3, 0, 3], [-3, 0, -3]]}}, "run_times": ["r²SCAN relaxation, force constants and local modes, in VASP, in the main cell (217 atoms): 4,837 s on 32 vCPUs (AMD EPYC).", "r²SCAN relaxation and displacements, in VASP, in the small cell (65 atoms): 551 s on 16 vCPUs (AMD EPYC).", "PBEsol relaxation and displacements, in VASP, in the main cell (217 atoms): 1,060 s on 32 vCPUs (AMD EPYC).", "RPBE relaxation and displacements, in VASP, in the main cell (217 atoms): 691 s on 32 vCPUs (Intel Xeon).", "r²SCAN single point at another spin, in VASP, in the main cell (217 atoms): 452 s on 32 vCPUs (Intel Xeon)."]}